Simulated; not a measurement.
{"material": "R-3m Bi₃Se₄(0001) on P6₃/mmc BN(0001)", "family": "metals on semiconductors and insulators", "design": {"substrate": "BN", "film": "Bi3Se4", "fit": 1}, "method": "One abrupt interface between two stoichiometric slabs in vacuum, at 0 K, with the film strained to the substrate. Indices are on the axes of each space group's standard setting. Each crystal was relaxed beforehand in r²SCAN+rVV10 in VASP. The learned potential PET-MAD ranked its faces and endings, and with D3 chose the arrangement, and but for magnetic metals and some other magnets set the film's thinning and inner displacements and each slab's far face, which DFT holds as they are. r²SCAN+rVV10 in our DFT code (PAW, 480 eV, dipole correction) relaxed up to 6 Å on each side of the interface, and the same atoms of each slab alone, for up to three pairs of endings. The values are those of the pair with the highest work of separation less the cost of its two cuts, which is the potential's less what the bare slabs gain in DFT. Band edges are those of the unstrained bulk crystals in HSE06, plus any spin–orbit shift from r²SCAN in VASP, lined up by the atoms' potentials in each slab's middle, and followed to the interface along any field there.", "check_against_measurements": {"summary": "The barriers were compared with published measurements on 249 pairs, whatever face was measured and with a pair's two barriers related by its measured gap, and were 0.45 eV off for electrons and 0.53 for holes (root mean square), with the largest misses on wide gaps. Their differences between two substrates under one metal beat predicting none, though for electrons only narrowly without the gaps of over 5 eV, but those between two metals on one substrate didn't: they were 0.44 eV off against 0.38, though 70% of those measured at 0.2 eV or more had the right sign. The works were compared with those of 62 pairs, mostly from liquid drops on ceramics or glass and then raised by 28% (the median by which the solid metals' calculated surface energies exceed their liquids' measured surface tensions), and were 0.76 J/m² too high on average, most of all on nitrides, SiC and diamond, and their differences were worse than predicting none (1.04 against 0.54 J/m²). The dipole is unchecked. Where two metals' barriers were calculated to differ by 0.65 eV or more, the measured difference was typically a third of that, so a ranking of metals is the calculation's, and may not hold in real contacts. The 25 electron barriers that were calculated at 0.6 eV or less, with 1.5 eV or more for holes, were 0.5 eV too low on average. About a fifth of the library was added after this comparison: most of its magnets, ordered alloys and semimetals, every crystal of over 24 atoms, and those with Pr, Nd or a noble gas. Eleven electron barriers with those metals, seven of them Cr's, were then 0.77 eV off, or 0.43 without Cr on BN, which was 2.2 eV too low. Three more were stopped unfinished.", "properties": {"electron barrier": {"bar": "missed, with an error in a change of substrate of 0.63 eV, against a bar of 0.40 and 1.31 for predicting no change", "least_change_taken_as_resolved": "0.65 eV"}, "hole barrier": {"bar": "missed, with an error in a change of substrate of 0.80 eV, against a bar of 0.40 and 1.71 for predicting no change", "least_change_taken_as_resolved": "0.8 eV"}}, "failed": {"a barrier's change between two metals on one substrate": "an error of 0.44 eV, against a bar of 0.40 and 0.38 for predicting no change", "work of separation": "an error in a change of 1.04 J/m², against a bar of 0.45 and 0.54 for predicting no change"}}, "known_limit": "Against measurements of liquid metals on crystals with a gap, this method's works of separation did worse than predicting no change. They are those of ideal, clean faces, and can be many times the measured ones, above all on diamond, SiC and nitrides.", "warnings": ["Nothing tests how far the two crystals would react in time, or whether this interface could be grown. Other faces, endings or oxygen contents can give very different values."], "substrate": {"formula": "BN", "space_group": "P6_3/mmc", "lattice_lengths_A": [2.502, 2.502, 6.471], "face": "(0001)", "cells_in_the_ending": 1, "outer_planes_before_relaxing": "BN, BN at 3.2 Å", "on_the_relaxed_bare_face": "each element's outermost atom lies at a depth of 0.0 Å for B and 0.0 Å for N", "hse06_gap_eV": 5.52, "r2scan_rvv10_gap_without_spin_orbit_coupling_eV": 4.72, "spin_orbit_coupling_included": false, "bare_ionisation_energy_eV": 6.58, "bare_electron_affinity_eV": 1.07}, "film": {"formula": "Bi3Se4", "space_group": "R-3m", "lattice_lengths_A": [4.327, 4.327, 37.874], "face": "(0001)", "cells_in_the_ending": 1, "outer_planes_before_relaxing": "Se, Bi at 1.4 Å", "on_the_relaxed_bare_face": "each element's outermost atom lies at a depth of 0.0 Å for Se and 1.4 Å for Bi", "note": "The lattice lengths are the unstrained crystal's, and the bare levels the strained film's.", "bare_work_function_eV": 4.77}, "fit": "1 cell of Bi₃Se₄(0001) on 3 of BN(0001), with [11-20] along [1-100], in 16.3 Å² and 43 atoms; the film is strained by +0.2% and +0.2% in the plane and −0.2% along its normal", "values": {"electron_barrier_eV": 3.49, "hole_barrier_eV": 2.03, "work_of_separation_J_per_m2": 0.28, "shortest_distance_across_A": 3.58, "interface_dipole_eV": 0.21}, "standard_errors": {}, "definitions": {"electron_barrier_eV": "The substrate's conduction edge less the Fermi level.", "hole_barrier_eV": "The Fermi level less the substrate's valence edge.", "work_of_separation_J_per_m2": "The energy to part the interface into two relaxed slabs, with the film still strained.", "shortest_distance_across_A": "The shortest distance between an atom of the substrate and one of the film.", "interface_dipole_eV": "How far joining raises the film's levels against the substrate's, from where a common vacuum level puts them."}, "search": ["the learned potential PET-MAD, with D3's dispersion, relaxed 32 placings, and has a work of separation of 0.26 J/m² for this one", "BN ends, before relaxing and in one cell of its face, in BN, BN at 3.2 Å", "Bi₃Se₄ ends, before relaxing and in one cell of its face, in Se, Bi at 1.4 Å"], "other_endings": [], "bonding": "shortest distance across 3.58 Å (Se–N, the film's atom first); contacts within 1.17 times their covalent radii and 0.7 Å of both atoms' shortest: none", "structure": {"cell_A": [[0.0, 4.334, 0.0], [-3.753, -2.167, 0.0], [0.0, 0.0, 43.2]], "symbols": "B N B N B N B N B N B N B N B N B N B N B N B N B N B N B N B N B N B N Se Bi Se Bi Se Bi Se", "substrate_atoms": 36, "positions_from_the_learned_potential_A": [[-2.49, 1.44, 6.65], [-1.23, 0.72, 6.65], [-1.26, 0.71, 9.97], [-2.51, 1.44, 9.97], [-2.5, 1.44, 13.34], [-1.25, 0.72, 13.34], [-1.25, 0.72, 16.58], [-2.5, 1.44, 16.58], [-2.49, 1.45, 19.94], [-1.24, 0.73, 19.94], [-1.26, 0.75, 23.27], [-2.51, 1.47, 23.26], [-3.74, -0.72, 6.65], [-2.49, 2.89, 6.65], [-2.51, 2.88, 9.97], [-0.01, 1.44, 9.97], [-3.75, -0.72, 13.34], [-2.5, -1.44, 13.34], [-2.5, -1.44, 16.58], [-3.75, -0.72, 16.58], [-3.75, -0.72, 19.94], [-2.49, -1.44, 19.94], [-2.51, -1.42, 23.27], [-0.01, 1.47, 23.28], [-1.23, 3.61, 6.65], [-3.74, 0.72, 6.65], [-0.01, 2.88, 9.97], [-1.26, 3.6, 9.97], [-1.25, 3.61, 13.34], [0.0, 2.89, 13.34], [0.0, 2.89, 16.58], [-1.25, 3.61, 16.58], [-1.24, -0.71, 19.94], [-3.75, 0.73, 19.94], [-0.01, 2.91, 23.28], [-1.26, -0.7, 23.28], [-2.51, 0.32, 36.55], [-1.25, 2.49, 35.16], [-0.0, 0.32, 33.19], [-2.51, 0.32, 31.56], [-1.26, 2.48, 29.94], [-0.0, 0.31, 27.98], [-2.5, 0.31, 26.6]], "relaxed_positions_A": [[-2.49, 1.44, 6.65], [-1.23, 0.72, 6.65], [-1.26, 0.71, 9.97], [-2.51, 1.44, 9.97], [-2.5, 1.44, 13.34], [-1.25, 0.72, 13.34], [-1.25, 0.72, 16.58], [-2.5, 1.44, 16.58], [-2.5, 1.46, 19.91], [-1.25, 0.73, 19.91], [-1.27, 0.75, 23.22], [-2.52, 1.48, 23.21], [-3.74, -0.72, 6.65], [-2.49, 2.89, 6.65], [-2.51, 2.88, 9.97], [-0.01, 1.44, 9.97], [-3.75, -0.72, 13.34], [-2.5, -1.44, 13.34], [-2.5, -1.44, 16.58], [-3.75, -0.72, 16.58], [-3.75, -0.71, 19.91], [-2.5, -1.43, 19.91], [-2.52, -1.41, 23.22], [-0.01, 1.48, 23.23], [-1.23, 3.61, 6.65], [-3.74, 0.72, 6.65], [-0.01, 2.88, 9.97], [-1.26, 3.6, 9.97], [-1.25, 3.61, 13.34], [0.0, 2.89, 13.34], [0.0, 2.89, 16.58], [-1.25, 3.61, 16.58], [-1.25, -0.71, 19.91], [-3.75, 0.73, 19.91], [-0.01, 2.92, 23.22], [-1.27, -0.69, 23.23], [-2.51, 0.28, 36.53], [-1.25, 2.45, 35.14], [-0.01, 0.28, 33.16], [-2.51, 0.27, 31.53], [-1.23, 2.5, 29.93], [-0.02, 0.25, 27.99], [-2.47, 0.33, 26.61]], "largest_force_eV_per_A": 0.051}, "run_times": ["structure search with the learned potential PET-MAD and D3 (43 atoms): 143 s on 16 vCPUs (AMD EPYC).", "r²SCAN+rVV10 potentials and edges of a bulk crystal in our DFT code (4 atoms): 3 s on 16 vCPUs (AMD EPYC).", "HSE06 band edges of a bulk crystal in our DFT code (4 atoms): 4 s on 16 vCPUs (AMD EPYC).", "r²SCAN+rVV10 relaxation of a slab in our DFT code, 3 runs (7 to 43 atoms): 18 to 71 s each on 16 vCPUs (AMD EPYC).", "r²SCAN+rVV10 single point of a slab in our DFT code, 3 runs (7 to 43 atoms): 13 to 97 s each on 16 vCPUs (AMD EPYC)."]}